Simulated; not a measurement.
{"formula": "CrCm6Si2S14", "space_group": "P3", "property": "magnetic ground state among collinear orders", "method": {"name": "r²SCAN", "program": "dft", "known_error": "On compounds of Ce, Yb and the actinides in our tests, it told rightly whether a magnet has a net moment or is an antiferromagnet in 29 of 41, and gave moments to 30 of 43 that have no magnetic order."}, "notes": ["The moments are spins alone, and a site's is that within a sphere whose radius is about 0.4 of its atom's shortest bond.", "A label such as Cm1 counts that element's sites, in the structure's order.", "The values with spin–orbit coupling rest on a further run, with no atom moved and the spins started along c. All the others leave it out.", "Nearly all the compounds of Cm from which the hull is built are copies of like elements' compounds, so a missing competing phase is likelier than usual."], "caution": "Some of these results are doubtful; see the notes after them.", "structure": {"cell": {"a": 10.046, "c": 5.698}, "sites": [["Cr", "1a", 0, 0, 0.0029], ["Cm", "3d", 0.1259, 0.3562, 0.7311], ["Cm", "3d", 0.3573, 0.2316, 0.2356], ["Si", "1b", "1/3", "2/3", 0.1425], ["Si", "1c", "2/3", "1/3", 0.6503], ["S", "1b", "1/3", "2/3", 0.5101], ["S", "1c", "2/3", "1/3", 0.0176], ["S", "3d", 0.0851, 0.245, 0.2408], ["S", "3d", 0.1098, 0.5867, 0.9991], ["S", "3d", 0.2447, 0.1569, 0.7655], ["S", "3d", 0.5223, 0.1101, 0.5057]], "relaxed_in": "r²SCAN", "starting_structure": "a guess, made by putting other elements into another crystal's structure, with its cell estimated from like compounds, by learned potentials and a fit to DFT's volumes"}, "values": {"magnetic_order": "antiferromagnetic", "kind_of_order_is_decided_in_this_method": true, "net_moment_μB_per_formula_unit": 0.0, "site_moments_μB": {"Cr": [3.27, -3.27], "Cm1": [6.69, -6.69], "Cm2": [6.69, -6.69]}, "with_spin_orbit": {"sizes_of_spin_moments_μB": {"Cr": 3.27, "Cm": 6.52}}, "without_it_on_the_same_k_points": {"sizes_of_spin_moments_μB": {"Cr": 3.27, "Cm": 6.69}}, "list_of_orders": [{"order": "the ground state's order (spins opposed in all of the Cm2–Cr pairs at 3.43 Å, all of the Cm1–Cr pairs at 3.51 Å, 2/3 of the Cm2–Cm2 pairs at 4.75 Å, 1/3 of the Cm1–Cm2 pairs at 5.47 Å, 2/3 at 5.49 Å and all of the Cm1–Cm1 pairs at 5.70 Å)", "energy_meV_per_magnetic_atom": -33}, {"order": "spins opposed in 2/3 of the Cm2–Cr pairs at 3.43 Å, all of the Cm1–Cr pairs at 3.51 Å, 2/3 of the Cm2–Cm2 pairs at 4.75 Å, 1/3 of the Cm1–Cm2 pairs at 5.47 Å, 1/3 at 5.49 Å and none of the Cm1–Cm1 pairs at 5.70 Å", "energy_meV_per_magnetic_atom": -27}, {"order": "spins opposed in all of the Cm2–Cr pairs at 3.43 Å, 2/3 of the Cm1–Cr pairs at 3.51 Å, none of the Cm2–Cm2 pairs at 4.75 Å, 1/3 of the Cm1–Cm2 pairs at 5.47 Å, 1/3 at 5.49 Å and none of the Cm1–Cm1 pairs at 5.70 Å", "energy_meV_per_magnetic_atom": -26}, {"order": "Cm opposed to Cr (spins opposed in all of the Cm2–Cr pairs at 3.43 Å, all of the Cm1–Cr pairs at 3.51 Å, none of the Cm2–Cm2 pairs at 4.75 Å, none of the Cm1–Cm2 pairs at 5.47 Å, none at 5.49 Å and none of the Cm1–Cm1 pairs at 5.70 Å)", "energy_meV_per_magnetic_atom": -23}, {"order": "parallel spins", "energy_meV_per_magnetic_atom": 0}]}, "ground_state": {"method": "r²SCAN", "program": "dft", "energy_above_hull_meV_per_atom": 0}, "notes_on_the_results": {"notes": ["By their coarse meshes of k-points, the list's energies can be several meV off.", "Spins are opposed in all of the Cm2–Cr pairs at 3.42 Å and in all of the Cm1–Cr pairs at 3.50 Å. The pairs that S bridges at over 140° are Cm–S–Cr at 5.21 Å (141°) and 5.39 Å (140°), all parallel; Cm–S–Cm at 5.44 Å (154°) and 5.46 Å (156°), all parallel; and Cm–S–Cm at 5.70 Å (141 to 142°), all opposed.", "This is the lowest state found from 30 collinear starts. The list's distances and energies, per Cr or Cm atom, are from rougher runs with fewer k-points, on the structure to which parallel spins first relaxed. With the two compared states relaxed and with the full k-points, this state lies 26 meV per Cr or Cm atom below parallel spins. The list leaves out further states, from −26 up. In the list, the states at −23 and 0 are metals.", "Parallel spins gain 17.4 meV per Cr or Cm atom by a distortion that changes the crystal's symmetry, to which an opposed order led, and the comparison allows for that.", "In its magnetic order, a distortion strains the crystal by up to 0.7% and shifts atoms by up to 0.08 Å, which is averaged out in the structure that is given. Before that averaging, Cr has 6 S at 2.46 to 2.61 Å; 1/3 of Cm1 has 8 S at 2.77 to 3.09 Å, 1/3 has 8 S at 2.77 to 3.04 Å and 1/3 has 8 S at 2.79 to 3.07 Å; 1/3 of Cm2 has 8 S at 2.78 to 3.21 Å, 1/3 has 8 S at 2.78 to 3.16 Å and 1/3 has 8 S at 2.79 to 3.16 Å.", "The ground state's band edges weren't searched for again with spin–orbit coupling, so its gap with that may be too wide.", "Without a U, the gap in r²SCAN of a compound with moments on an open d shell can be several times too narrow."]}}